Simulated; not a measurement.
{"series": "Substitutional Pd at the 1/2⟨111⟩ screw dislocation in bcc elements", "what_changes": "the host", "about": "These values are gathered from the members' own records, and the series may have further members that aren't given here. A pair of members is compared in the methods that have both. The methods disagree on it if two put it in opposite orders, each by more than any stated margin, and it's otherwise too close to tell if one is within that margin. Signs are counted likewise. A percentage is null where the mean size is within the margin. Agreement between methods doesn't show that they're right.", "quantities": [{"quantity": "the binding energy at the best place found, in eV (positive for attraction)", "methods_and_checks": ["Plane-wave PAW DFT, on periodic arrays of dislocations 1 to 4 nm apart. PBEsol relaxed the structures, or RPBE those of Fe, Co and Ni, and the other methods are single points. This kind of calculation narrowly missed its check against measurements. r²SCAN gave 9 of 13 bindings within a factor of 1.5 (median error 18%), while H in Al, N in Fe, O in Ta and Ag in Al were 36 to 70% too weak. Differences between like cases had 13 of 16 signs right, but a median error of 53%, where 50% was allowed. That covers only the hosts Al, Fe, Ni, Cu, Ag, Ta and W."], "members": [{"member": "Nb", "note": "Its record lists doubts.", "PBEsol": -0.09, "r²SCAN": -0.07, "RPBE": -0.07}, {"member": "Mo", "PBEsol": 0.99, "r²SCAN": 1.01, "RPBE": 0.95}, {"member": "Ta", "note": "Its record lists doubts.", "PBEsol": -0.07, "r²SCAN": -0.06, "RPBE": -0.04}, {"member": "W", "PBEsol": 1.23, "r²SCAN": 1.22, "RPBE": 1.14}], "agreement": {"margin": 0.03, "all methods": {"on_each_member's_sign": {"agree": 4, "disagree": 0}, "on_each_pair's_order": {"agree": 5, "disagree": 0, "too_close_to_tell": 1}}, "r²SCAN against PBEsol": {"on_each_member's_sign": {"agree": 4, "disagree": 0}, "on_each_pair's_order": {"agree": 5, "disagree": 0, "too_close_to_tell": 1}, "mean_difference": 0.01, "mean_absolute_difference_as_percent_of_the_mean_size": 2.5, "mean_absolute_difference_in_changes_between_members_as_percent_of_their_mean_size": 2.0}, "RPBE against PBEsol": {"on_each_member's_sign": {"agree": 4, "disagree": 0}, "on_each_pair's_order": {"agree": 5, "disagree": 0, "too_close_to_tell": 1}, "mean_difference": -0.02, "mean_absolute_difference_as_percent_of_the_mean_size": 7.6, "mean_absolute_difference_in_changes_between_members_as_percent_of_their_mean_size": 8.4}}}]}